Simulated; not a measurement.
{"formula": "TeS", "space_group": "P1", "property": "phonon spectrum", "method": {"name": "harmonic phonons by finite displacements in r²SCAN+rVV10", "program": "The DFT code for the forces and phonopy 4.13 for the dynamical matrices, with our own scripts for the force constants, their interpolation and the sums", "known_error": "In our tests of r²SCAN on insulators without moments, the highest optical frequency at Γ, without any longitudinal shift, was typically 1.3% from the measured one (91 crystals) and the entropy at 298 K 1.2% (62), with nine in ten within about 6 and 4%, but one soft polar mode was 30% too low. Those tests had phonopy's usual interpolation, and not this one, which hasn't been tested against measurement. It's least sure for the softest sound waves, which it can make too stiff or too soft, and so for the displacements, above all in layers, chains or molecules."}, "notes": ["The force constants are from frozen waves at 20 distinct wavevectors, on a superlattice that is at least 17 Å across.", "The LO–TO splitting is from Born charges and ε∞ found by perturbation theory with r²SCAN.", "The optical frequencies at Γ are without the shift of the longitudinal modes.", "The sums over the modes are given whether or not the crystal survives to each temperature, and leave out anharmonicity and thermal expansion.", "An instability between the calculated wavevectors could be missed, as could a weak one to a uniform strain.", "The Debye temperature is that of a Debye spectrum with the same mean frequency, and can lie far from the usual one, which rests on the sound waves.", "Wavevectors q are in the reciprocal axes of the conventional cell.", "The values leave out spin–orbit coupling.", "The remaining notes are on the crystal's structure and ground state.", "Without spin–orbit coupling, a narrow gap in r²SCAN+rVV10 of a compound of Sb, Te, Hg or Tl can be too wide as well as too narrow.", "With spin–orbit coupling a gap in r²SCAN+rVV10 is usually too narrow, so it needn't be nearer the real one than the gap without."], "structure": {"cell": {"a": 4.274, "b": 4.384, "c": 10.332, "alpha": 89.4, "beta": 89.12, "gamma": 62.41}, "sites": [["Te", "1a", 0, 0, 0], ["Te", "1a", 0.0013, 1.0016, 0.524], ["Te", "1a", 0.7335, 0.7283, 0.3352], ["S", "1a", 0.5356, 0.1928, 0.1678], ["S", "1a", 0.5262, 0.2045, 0.6948], ["S", "1a", 0.725, 0.8136, 0.8319]], "relaxed_in": "r²SCAN+rVV10", "starting_structure": "a guess, made by putting other elements into another crystal's structure, and relaxing or resizing it with learned potentials"}, "values": {"has_imaginary_modes": false, "highest_frequency_cm-1": 422, "optical_frequencies_at_gamma_cm-1": [50, 56, 74, 97, 110, 121, 150, 159, 168, 194, 255, 260, 275, 299, 421], "highest_longitudinal_frequency_at_gamma_cm-1": 422, "frequencies_at_zone_boundary_cm-1": {"q = (0, 0, 1/2)": [26, 31, 38, 42, 57, 63, 94, 112, 122, 153, 159, 172, 194, 253, 267, 275, 300, 422], "q = (1/2, 1/2, 1/2)": [35, 42, 54, 63, 68, 70, 86, 102, 112, 129, 147, 172, 180, 245, 255, 269, 305, 420], "q = (1/2, 0, 1/2)": [39, 47, 56, 61, 65, 70, 88, 97, 104, 129, 151, 175, 182, 248, 256, 267, 304, 421], "q = (0, 1/2, 0)": [40, 45, 50, 51, 61, 67, 91, 98, 110, 148, 158, 169, 184, 256, 264, 269, 301, 418], "q = (1/2, 0, 0)": [40, 42, 54, 62, 67, 72, 85, 96, 110, 130, 153, 176, 180, 246, 258, 266, 306, 421], "q = (1/2, 1/2, 0)": [42, 46, 56, 62, 69, 72, 80, 94, 114, 137, 151, 162, 180, 247, 251, 270, 308, 420], "q = (0, 1/2, 1/2)": [43, 46, 52, 54, 59, 72, 84, 99, 106, 150, 157, 169, 184, 253, 262, 272, 300, 418]}, "dispersion_cm-1": {"(ζ, 0, 0)": {"ζ = 0": [0, 0, 0, 51, 56, 74, 98, 113, 122, 150, 165, 178, 194, 258, 260, 275, 300, 422], "ζ = 1/8*": [15, 22, 30, 53, 53, 74, 95, 111, 122, 149, 162, 178, 192, 256, 260, 274, 300, 422], "ζ = 1/4": [28, 38, 44, 54, 57, 72, 92, 103, 119, 144, 157, 176, 186, 254, 260, 270, 303, 422], "ζ = 3/8*": [37, 40, 50, 60, 67, 70, 89, 96, 113, 136, 154, 176, 182, 249, 259, 267, 305, 421], "ζ = 1/2": [40, 42, 54, 62, 67, 72, 85, 96, 110, 130, 153, 176, 180, 246, 258, 266, 306, 421]}, "(0, ζ, 0)": {"ζ = 0": [0, 0, 0, 51, 57, 76, 99, 110, 122, 151, 159, 172, 194, 257, 261, 275, 299, 421], "ζ = 1/8*": [16, 20, 25, 50, 57, 72, 98, 111, 121, 150, 160, 171, 193, 258, 261, 274, 300, 421], "ζ = 1/4*": [28, 35, 42, 49, 56, 66, 96, 109, 117, 149, 161, 168, 189, 258, 262, 271, 301, 420], "ζ = 3/8*": [37, 42, 47, 53, 58, 65, 93, 102, 112, 149, 160, 168, 185, 257, 263, 269, 301, 419], "ζ = 1/2": [40, 45, 50, 51, 61, 67, 91, 98, 110, 148, 158, 169, 184, 256, 264, 269, 301, 418]}, "(0, 0, ζ)": {"ζ = 0": [0, 0, 0, 50, 56, 75, 98, 111, 126, 151, 160, 170, 195, 255, 266, 275, 300, 421], "ζ = 1/8*": [8, 10, 16, 49, 54, 76, 96, 111, 125, 151, 159, 170, 195, 255, 266, 275, 300, 422], "ζ = 1/4*": [16, 19, 32, 47, 49, 76, 94, 111, 124, 152, 159, 171, 194, 254, 267, 275, 300, 422], "ζ = 3/8*": [23, 26, 42, 43, 47, 71, 94, 112, 123, 153, 159, 171, 194, 254, 267, 275, 300, 422], "ζ = 1/2": [26, 31, 38, 42, 57, 63, 94, 112, 122, 153, 159, 172, 194, 253, 267, 275, 300, 422]}}, "density_of_states": {"bin_width_cm-1": 25, "percent_of_modes": [1, 14, 18, 8, 9, 6, 10, 7, 0, 2, 14, 0, 5, 0, 0, 0, 6]}, "mean_frequency_cm-1": 154, "mean_frequency_by_element_cm-1": {"Te": 94, "S": 215}, "debye_temperature_of_the_mean_frequency_K": 296, "widest_gap_cm-1": 110, "branch_groups": [{"branches": 13, "range_cm-1": [0, 196], "kinetic_energy_percent": {"Te": 65, "S": 35}}, {"branches": 3, "range_cm-1": [245, 276], "kinetic_energy_percent": {"S": 85, "Te": 15}}, {"branches": 1, "range_cm-1": [299, 308], "kinetic_energy_percent": {"S": 90, "Te": 10}}, {"branches": 1, "range_cm-1": [418, 422], "kinetic_energy_percent": {"S": 99}}], "zero_point_energy_meV_per_atom": 28.7, "vibrational_free_energy_meV_per_atom": {"50 K": 27, "100 K": 21, "200 K": -4, "298 K": -40, "600 K": -193, "1000 K": -455}, "vibrational_entropy_J_per_K_mol_atoms": {"50 K": 7.4, "100 K": 16.8, "200 K": 30.4, "298 K": 39.5, "600 K": 56.4, "1000 K": 69.0}, "isochoric_heat_capacity_J_per_K_mol_atoms": {"50 K": 10.3, "100 K": 16.9, "200 K": 21.9, "298 K": 23.4, "600 K": 24.5, "1000 K": 24.8}, "isochoric_specific_heat_at_298_K_J_per_g_K": 0.293, "mean_on_site_force_constant_N_per_m": {"Te": 94, "S": 109}, "rms_displacement_along_one_axis_at_298_K_Å": {"Te": 0.134, "S": 0.145}, "rms_displacement_along_one_axis_at_0_K_Å": {"Te": 0.045, "S": 0.061}, "rms_displacement_by_axis_at_298_K_Å": {"Te": {"a": 0.136, "b": 0.145, "c": 0.114}, "S": {"a": 0.158, "b": 0.159, "c": 0.116}}}, "ground_state": {"method": "r²SCAN+rVV10", "program": "dft", "energy_above_hull_meV_per_atom": 38, "magnetic_order": "none"}, "notes_on_the_results": {"notes": ["For the interpolation, each force constant, apart from the dipoles' part, which is summed by Ewald's method, is shared among its pair's periodic images, with weights that fall as the seventh power of their distance, and the shares are then adjusted to meet Born and Huang's conditions of rotational invariance and zero stress. That leaves the modes at the superlattice's own wavevectors as they were calculated.", "The zone's boundary is listed only where a wave doubles the cell. The softest mode there has 90% of its kinetic energy on Te and 10% on S, and moves the atoms mostly along b. Te moves furthest.", "The dispersion's lines are in the reciprocal axes of the conventional cell, and run from Γ up to the wave that doubles the primitive cell. A point with * is interpolated, which is least sure for the lowest branches, and can make a real mode imaginary, or an imaginary one real. At ζ = 0 the longitudinal modes have their shift for that direction."]}, "run_times": {"this_property": ["r²SCAN+rVV10 single point, 37 runs (6 atoms, 128 k-points): 9 to 23 s each on 4 vCPUs, summing to 7.8 min.", "r²SCAN+rVV10 single point, 342 runs: from 6 s (12 atoms, 64 k-points) to 54 s (24 atoms, 32 k-points) on 16 vCPUs, summing to 1.8 h.", "r²SCAN DFPT permittivity and Born charges with their ground state (6 atoms, 140 k-points, further k-points of its own for the field's response): 63 s on 16 vCPUs (AMD EPYC).", "phonopy, phonon spectrum and thermal properties from given force constants (6 atoms): 3 s on 4 vCPUs (AMD EPYC).", "phonopy, phonon spectrum and thermal properties from given force constants (6 atoms): 14 s on 1 vCPU (Intel Xeon).", "phonopy, phonon density of states from given force constants (6 atoms): 6 s on 1 vCPU (Intel Xeon).", "phonopy, phonon dispersion from given force constants (6 atoms): 1 s on 1 vCPU (Intel Xeon).", "Together these used 30 vCPU-hours."]}}